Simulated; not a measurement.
{"formula": "Cs2Li3GaS4", "space_group": "Ibam", "property": "band gap", "method": {"name": "HSE06, without phonons or spin–orbit coupling, but for the values that name the coupling", "program": "dft", "known_error": "In our tests on crystals other than halides to which it gave 4 to 6 eV, HSE06 missed 14 measured band gaps by 0.4 eV on average, nearly always too narrow, and 28 edges of absorption by as much, either way."}, "notes": ["Coordinates of k are in the reciprocal axes of the conventional cell."], "structure": {"cell": {"a": 5.845, "b": 11.644, "c": 13.995}, "sites": [["Cs", "8j", 0.2381, 0.1266, 0], ["Li", "4a", 0, 0, 0.25], ["Li", "8g", 0, 0.2432, 0.25], ["Ga", "4b", 0.5, 0, 0.25], ["S", "16k", 0.2298, 0.3822, 0.1594]], "relaxed_in": "r²SCAN", "starting_structure": "a guess, made by putting other elements into another crystal's structure, and relaxing or resizing it with learned potentials"}, "values": {"band_gap_eV": 4.34, "gap_type": "direct", "valence_top_at": "zone-boundary point k = (0, 0, 1)", "conduction_bottom_at": "zone-boundary point k = (0, 0, 1)", "least_direct_gap_eV": 4.34, "band_gap_with_spin_orbit_eV": 4.34}, "ground_state": {"method": "r²SCAN", "program": "dft", "energy_above_hull_meV_per_atom": 0, "band_gap_eV": 3.77, "magnetic_order": "none"}, "notes_on_the_results": {"notes": ["Spin–orbit coupling doesn't change the gap in r²SCAN on this structure, and so is taken not to change HSE06's."]}, "run_times": {"this_property": ["HSE06 single point with band energies (20 atoms, 16 k-points, bands at 5 k-points): 19 s on 16 vCPUs (AMD EPYC).", "r²SCAN+SOC single point with band energies (20 atoms, 24 k-points, with a search for the band edges over many further k-points): 28 s on 16 vCPUs (Intel Xeon).", "Together these used 13 vCPU-minutes.", "Of these, the runs added for a study of the band edges with spin–orbit coupling (methods run: r²SCAN+SOC) used 7.5 vCPU-minutes.", "A calculation may also rest on runs that weren't added for it."]}}